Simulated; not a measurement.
{"formula": "ZrNb3(PO4)6", "space_group": "R3", "property": "infrared spectrum", "method": {"name": "PBEsol+U (U = 3.5 eV on Nb), from the harmonic vibrations at Γ and the Born charges", "program": "dft", "known_error": "In our tests of r²SCAN on 200 measured infrared and Raman lines of 41 crystals, half of the frequencies were within 1.6% and nine in ten within 7%, soft ones worst, but no intensity was compared with a measurement; none of those tests was on a magnet or was in PBEsol+U."}, "notes": ["By symmetry, the optical modes are 33A + 33E, seen in both Raman and infrared spectra.", "Only a few kinds of bond are examined in naming a mode's motion, so it may also stretch others.", "The lines are at their harmonic, transverse frequencies, and a negative one is imaginary. Stability away from Γ wasn't calculated. Intensities are areas, averaged over directions and for a mole of the formula as it's written. A relative one has the largest as 100. Brackets give the direction of the field that is absorbed. Only the main shares of the kinetic energy are given.", "The remaining notes are on the crystal's structure and ground state.", "r²SCAN can choose the wrong magnetic order, or give one to a crystal that really has none."], "caution": "The crystal's structure or ground state is in some doubt; see the notes after the results.", "structure": {"cell": {"a": 8.784, "c": 22.283}, "sites": [["Zr", "3a", 0, 0, 0.0003], ["Nb", "3a", 0, 0, 0.2186], ["Nb", "3a", 0, 0, 0.502], ["Nb", "3a", 0, 0, 0.7189], ["P", "9b", 0.0492, 0.3834, 0.7769], ["P", "9b", 0.0566, 0.6747, 0.2776], ["O", "9b", 0.0066, 0.8222, 0.5547], ["O", "9b", 0.0257, 0.8314, 0.2683], ["O", "9b", 0.0431, 0.2083, 0.056], ["O", "9b", 0.042, 0.2075, 0.7691], ["O", "9b", 0.154, 0.4728, 0.1207], ["O", "9b", 0.1596, 0.7072, 0.6172], ["O", "9b", 0.1606, 0.4748, 0.833], ["O", "9b", 0.1706, 0.7117, 0.3332]], "relaxed_in": "r²SCAN", "starting_structure": "a guess, made by putting other elements into another crystal's structure, and relaxing or resizing it with learned potentials"}, "values": {"infrared_active_lines": 66, "strongest_line_cm-1": null, "as_calculated_for_the_unstable_structure": {"strongest_line_cm-1": 977, "its_intensity_km_per_mol": 10675, "total_intensity_km_per_mol": 55159, "highest_polar_longitudinal_frequency_cm-1": 1235, "lines": [{"frequency_cm-1": -273, "symmetry": "E (⊥ c)", "relative_intensity": 16, "raman_active": true, "kinetic_energy": "O 94%"}, {"frequency_cm-1": 58, "symmetry": "E (⊥ c)", "relative_intensity": 0, "raman_active": true, "kinetic_energy": "O 88%", "motion": "turns PO₄ groups"}, {"frequency_cm-1": 72, "symmetry": "A (∥ c)", "relative_intensity": 0, "raman_active": true, "kinetic_energy": "O 97%", "motion": "turns PO₄ groups"}, {"frequency_cm-1": 112, "symmetry": "E (⊥ c)", "relative_intensity": 0, "raman_active": true, "kinetic_energy": "O 87%", "motion": "turns PO₄ groups"}, {"frequency_cm-1": 115, "symmetry": "A (∥ c)", "relative_intensity": 0, "raman_active": true, "kinetic_energy": "O 58%, Nb 29%", "motion": "turns PO₄ groups"}, {"frequency_cm-1": 128, "symmetry": "E (⊥ c)", "relative_intensity": 0, "raman_active": true, "kinetic_energy": "O 75%, P 19%", "motion": "shifts PO₄ groups"}, {"frequency_cm-1": 137, "symmetry": "A (∥ c)", "relative_intensity": 0, "raman_active": true, "kinetic_energy": "O 57%, P 22%", "motion": "shifts PO₄ groups"}, {"frequency_cm-1": 138, "symmetry": "E (⊥ c)", "relative_intensity": 0, "raman_active": true, "kinetic_energy": "O 50%, Zr 19%, Nb 18%"}, {"frequency_cm-1": 139, "symmetry": "A (∥ c)", "relative_intensity": 0, "raman_active": true, "kinetic_energy": "O 51%, Nb 26%, P 19%"}, {"frequency_cm-1": 145, "symmetry": "A (∥ c)", "relative_intensity": 0, "raman_active": true, "kinetic_energy": "O 64%, P 18%"}, {"frequency_cm-1": 158, "symmetry": "E (⊥ c)", "relative_intensity": 0, "raman_active": true, "kinetic_energy": "O 47%, Nb 27%, P 19%"}, {"frequency_cm-1": 160, "symmetry": "A (∥ c)", "relative_intensity": 0, "raman_active": true, "kinetic_energy": "O 91%", "motion": "turns PO₄ groups"}, {"frequency_cm-1": 170, "symmetry": "E (⊥ c)", "relative_intensity": 4, "raman_active": true, "kinetic_energy": "O 46%, Nb 31%, P 16%"}, {"frequency_cm-1": 172, "symmetry": "A (∥ c)", "relative_intensity": 0, "raman_active": true, "kinetic_energy": "O 77%", "motion": "turns PO₄ groups"}, {"frequency_cm-1": 197, "symmetry": "E (⊥ c)", "relative_intensity": 0, "raman_active": true, "kinetic_energy": "O 84%", "motion": "turns PO₄ groups"}, {"frequency_cm-1": 200, "symmetry": "A (∥ c)", "relative_intensity": 0, "raman_active": true, "kinetic_energy": "O 78%"}, {"frequency_cm-1": 207, "symmetry": "E (⊥ c)", "relative_intensity": 1, "raman_active": true, "kinetic_energy": "O 78%", "motion": "turns PO₄ groups"}, {"frequency_cm-1": 240, "symmetry": "E (⊥ c)", "relative_intensity": 2, "raman_active": true, "kinetic_energy": "O 75%"}, {"frequency_cm-1": 244, "symmetry": "A (∥ c)", "relative_intensity": 0, "raman_active": true, "kinetic_energy": "O 59%, Nb 34%"}, {"frequency_cm-1": 246, "symmetry": "A (∥ c)", "relative_intensity": 8, "raman_active": true, "kinetic_energy": "O 67%, Zr 21%"}, {"frequency_cm-1": 258, "symmetry": "A (∥ c)", "relative_intensity": 0, "raman_active": true, "kinetic_energy": "O 64%, Nb 30%"}, {"frequency_cm-1": 268, "symmetry": "E (⊥ c)", "relative_intensity": 2, "raman_active": true, "kinetic_energy": "O 81%", "motion": "turns PO₄ groups"}, {"frequency_cm-1": 284, "symmetry": "E (⊥ c)", "relative_intensity": 2, "raman_active": true, "kinetic_energy": "O 42%, Nb 41%"}, {"frequency_cm-1": 289, "symmetry": "E (⊥ c)", "relative_intensity": 6, "raman_active": true, "kinetic_energy": "O 83%"}, {"frequency_cm-1": 295, "symmetry": "A (∥ c)", "relative_intensity": 0, "raman_active": true, "kinetic_energy": "O 75%, Nb 17%"}, {"frequency_cm-1": 301, "symmetry": "A (∥ c)", "relative_intensity": 2, "raman_active": true, "kinetic_energy": "O 73%"}, {"frequency_cm-1": 310, "symmetry": "E (⊥ c)", "relative_intensity": 52, "raman_active": true, "kinetic_energy": "O 71%, Nb 19%"}, {"frequency_cm-1": 314, "symmetry": "A (∥ c)", "relative_intensity": 28, "raman_active": true, "kinetic_energy": "O 75%, Nb 22%"}, {"frequency_cm-1": 334, "symmetry": "E (⊥ c)", "relative_intensity": 7, "raman_active": true, "kinetic_energy": "O 77%, Nb 17%"}, {"frequency_cm-1": 352, "symmetry": "E (⊥ c)", "relative_intensity": 9, "raman_active": true, "kinetic_energy": "O 94%", "motion": "bends PO₄ groups"}, {"frequency_cm-1": 358, "symmetry": "A (∥ c)", "relative_intensity": 0, "raman_active": true, "kinetic_energy": "O 86%", "motion": "shifts PO₄ groups"}, {"frequency_cm-1": 389, "symmetry": "E (⊥ c)", "relative_intensity": 0, "raman_active": true, "kinetic_energy": "O 94%", "motion": "bends PO₄ groups"}, {"frequency_cm-1": 394, "symmetry": "E (⊥ c)", "relative_intensity": 0, "raman_active": true, "kinetic_energy": "O 93%", "motion": "bends PO₄ groups"}, {"frequency_cm-1": 395, "symmetry": "A (∥ c)", "relative_intensity": 0, "raman_active": true, "kinetic_energy": "O 96%", "motion": "bends PO₄ groups"}, {"frequency_cm-1": 416, "symmetry": "A (∥ c)", "relative_intensity": 0, "raman_active": true, "kinetic_energy": "O 97%", "motion": "bends PO₄ groups"}, {"frequency_cm-1": 417, "symmetry": "E (⊥ c)", "relative_intensity": 0, "raman_active": true, "kinetic_energy": "O 92%", "motion": "bends PO₄ groups"}, {"frequency_cm-1": 420, "symmetry": "A (∥ c)", "relative_intensity": 0, "raman_active": true, "kinetic_energy": "O 93%", "motion": "bends PO₄ groups"}, {"frequency_cm-1": 427, "symmetry": "A (∥ c)", "relative_intensity": 0, "raman_active": true, "kinetic_energy": "O 80%, Nb 16%", "motion": "bends PO₄ groups"}, {"frequency_cm-1": 528, "symmetry": "E (⊥ c)", "relative_intensity": 0, "raman_active": true, "kinetic_energy": "O 50%, P 49%", "motion": "bends PO₄ groups"}, {"frequency_cm-1": 537, "symmetry": "E (⊥ c)", "relative_intensity": 0, "raman_active": true, "kinetic_energy": "O 56%, P 44%", "motion": "bends PO₄ groups"}, {"frequency_cm-1": 543, "symmetry": "A (∥ c)", "relative_intensity": 0, "raman_active": true, "kinetic_energy": "O 48%, P 44%", "motion": "bends PO₄ groups"}, {"frequency_cm-1": 549, "symmetry": "A (∥ c)", "relative_intensity": 0, "raman_active": true, "kinetic_energy": "O 51%, P 46%", "motion": "bends PO₄ groups"}, {"frequency_cm-1": 556, "symmetry": "E (⊥ c)", "relative_intensity": 0, "raman_active": true, "kinetic_energy": "O 56%, P 36%", "motion": "bends PO₄ groups"}, {"frequency_cm-1": 559, "symmetry": "A (∥ c)", "relative_intensity": 0, "raman_active": true, "kinetic_energy": "O 57%, P 42%", "motion": "bends PO₄ groups"}, {"frequency_cm-1": 574, "symmetry": "E (⊥ c)", "relative_intensity": 0, "raman_active": true, "kinetic_energy": "O 56%, P 33%", "motion": "bends PO₄ groups"}, {"frequency_cm-1": 574, "symmetry": "A (∥ c)", "relative_intensity": 0, "raman_active": true, "kinetic_energy": "O 59%, P 32%", "motion": "bends PO₄ groups"}, {"frequency_cm-1": 596, "symmetry": "E (⊥ c)", "relative_intensity": 0, "raman_active": true, "kinetic_energy": "O 59%, P 36%", "motion": "bends PO₄ groups"}, {"frequency_cm-1": 607, "symmetry": "A (∥ c)", "relative_intensity": 4, "raman_active": true, "kinetic_energy": "O 56%, P 44%", "motion": "bends PO₄ groups"}, {"frequency_cm-1": 633, "symmetry": "E (⊥ c)", "relative_intensity": 0, "raman_active": true, "kinetic_energy": "O 61%, P 31%", "motion": "bends PO₄ groups"}, {"frequency_cm-1": 640, "symmetry": "A (∥ c)", "relative_intensity": 0, "raman_active": true, "kinetic_energy": "O 62%, P 29%", "motion": "bends PO₄ groups"}, {"frequency_cm-1": 866, "symmetry": "E (⊥ c)", "relative_intensity": 20, "raman_active": true, "kinetic_energy": "O 57%, P 42%", "motion": "stretches P–O antisymmetrically"}, {"frequency_cm-1": 913, "symmetry": "E (⊥ c)", "relative_intensity": 74, "raman_active": true, "kinetic_energy": "O 67%, P 32%", "motion": "stretches P–O antisymmetrically"}, {"frequency_cm-1": 921, "symmetry": "A (∥ c)", "relative_intensity": 0, "raman_active": true, "kinetic_energy": "O 63%, P 36%", "motion": "stretches P–O antisymmetrically"}, {"frequency_cm-1": 925, "symmetry": "E (⊥ c)", "relative_intensity": 61, "raman_active": true, "kinetic_energy": "O 67%, P 33%", "motion": "stretches P–O antisymmetrically"}, {"frequency_cm-1": 977, "symmetry": "A (∥ c)", "relative_intensity": 100, "raman_active": true, "kinetic_energy": "O 64%, P 35%", "motion": "stretches P–O antisymmetrically"}, {"frequency_cm-1": 985, "symmetry": "E (⊥ c)", "relative_intensity": 6, "raman_active": true, "kinetic_energy": "O 66%, P 34%", "motion": "stretches P–O antisymmetrically"}, {"frequency_cm-1": 1017, "symmetry": "E (⊥ c)", "relative_intensity": 47, "raman_active": true, "kinetic_energy": "O 64%, P 35%", "motion": "stretches P–O antisymmetrically"}, {"frequency_cm-1": 1051, "symmetry": "E (⊥ c)", "relative_intensity": 32, "raman_active": true, "kinetic_energy": "O 79%, P 21%", "motion": "stretches P–O"}, {"frequency_cm-1": 1053, "symmetry": "A (∥ c)", "relative_intensity": 0, "raman_active": true, "kinetic_energy": "O 63%, P 37%", "motion": "stretches P–O antisymmetrically"}, {"frequency_cm-1": 1056, "symmetry": "E (⊥ c)", "relative_intensity": 8, "raman_active": true, "kinetic_energy": "O 90%", "motion": "stretches P–O"}, {"frequency_cm-1": 1059, "symmetry": "A (∥ c)", "relative_intensity": 4, "raman_active": true, "kinetic_energy": "O 92%", "motion": "stretches P–O"}, {"frequency_cm-1": 1066, "symmetry": "E (⊥ c)", "relative_intensity": 10, "raman_active": true, "kinetic_energy": "O 81%, P 18%", "motion": "stretches P–O"}, {"frequency_cm-1": 1087, "symmetry": "A (∥ c)", "relative_intensity": 0, "raman_active": true, "kinetic_energy": "O 99%", "motion": "stretches P–O symmetrically"}, {"frequency_cm-1": 1178, "symmetry": "A (∥ c)", "relative_intensity": 3, "raman_active": true, "kinetic_energy": "O 73%, P 27%", "motion": "stretches P–O antisymmetrically"}, {"frequency_cm-1": 1201, "symmetry": "A (∥ c)", "relative_intensity": 0, "raman_active": true, "kinetic_energy": "O 68%, P 32%", "motion": "stretches P–O antisymmetrically"}, {"frequency_cm-1": 1228, "symmetry": "A (∥ c)", "relative_intensity": 1, "raman_active": true, "kinetic_energy": "O 66%, P 34%", "motion": "stretches P–O antisymmetrically"}]}}, "ground_state": {"method": "r²SCAN", "program": "dft", "energy_above_hull_meV_per_atom": 0, "magnetic_order": "ferromagnetic"}, "notes_on_the_results": {"notes": ["In r²SCAN the gap is under 0.3 eV, so the crystal was relaxed again in PBEsol+U, with a U of 3.5 eV on Nb. These results are for that crystal, and the structure that is given is the one from which it began. The new cell is 0.8% larger, and its gap on the k-mesh is 1.25 eV.", "No line or strength counts as a value, since the structure is unstable.", "The Born charges, as means over directions and each element's atoms, are 5.95 for Zr, 6.67 for Nb, 4.82 for P and −2.29 for O. A line's dipole needn't follow from the mean Born charges, since their principal values run from 3.50 to 5.76 for P and from −5.33 to −0.84 for O.", "An imaginary frequency means that in PBEsol+U the crystal would distort along that vibration.", "The remaining notes are on the crystal's structure and ground state.", "Without a U, the gap in r²SCAN of a compound with moments on an open d shell can be several times too narrow."]}, "run_times": {"this_property": ["PBEsol+U single point, 2 runs (34 atoms, 25 k-points, spin-polarised): 40 to 43 s each on 4 vCPUs (Intel Xeon).", "PBEsol+U single point (34 atoms, 98 k-points, spin-polarised): 72 s on 16 vCPUs (Intel Xeon).", "PBEsol+U search for the lowest filling of the orbitals (34 atoms, 9 k-points, spin-polarised, light settings): 4.2 min on 4 vCPUs (Intel Xeon).", "PBEsol+U relaxation (34 atoms, 50 k-points, spin-polarised, 9 steps): 71 s on 16 vCPUs (Intel Xeon).", "PBEsol+U single point with band energies, 3 runs (34 atoms, 98 k-points, spin-polarised): from 43 s (bands at 45 k-points) to 90 s (bands at 35 k-points) on 16 vCPUs, summing to 3.1 min.", "PBEsol+U DFPT Γ-point phonons, permittivity and Born charges with their ground state (34 atoms, 4×4×4 k-mesh, 4×4×4 k-mesh for the field's response in a reduced basis, spin-polarised): 94 min on 32 vCPUs (Intel Xeon).", "Together these used 52 vCPU-hours."]}}